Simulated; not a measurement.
{"formula": "Ca2PtSi3", "space_group": "P6/mmm", "property": "orbital make-up of the electronic states", "method": {"name": "r²SCAN, with Löwdin's projections of the states", "program": "our DFT code", "known_error": "In our tests on 61 crystals, our DFT code and VASP agreed within 0.05 eV on a centre and 1 point on a share nine times in ten, but another choice of orbitals often changes a share by 10 to 60% of itself, and typically moves a centre by 0.1 eV, or by 0.3 for an early metal's d and 0.7 for a metal's p."}, "notes": ["Our DFT code projects the states on free atoms' orbitals, made orthogonal by Löwdin's method, and our own script averages over energy, so counts and shares are approximate.", "A shell's centre is the mean energy of the middle 80% of its filled states, over all its element's atoms, and its marks are the means around their 10% and 90% points. Its count includes its share of the bonds, so a formally empty shell has one too.", "Energies are from the Fermi level, and states are counted down to −12 eV, or −17 for Si 3p. A shell may have gaps between its marks, so its centre is a mean and needn't be a level. Weight in a distant band can pull a mark far out, and the centre too.", "Densities of states are of both spins, and are converged to about 5%, except beside narrow peaks and in dips. Those at the Fermi level are averaged over about 0.1 eV, so beside a steep edge they take in its tail.", "The rest of the states lies in shells that aren't named, such as most elements' outer s, or in no orbital, as between the atoms. Most metals' empty p shells aren't projected on, so their neighbours' counts and shares take in part of that weight.", "The empty d shell of Ca is projected on for the shares, and not for the counts.", "The d shell of Ca is wide enough to take in part of the neighbours' states, so its weight at the Fermi level can be too high.", "These states are calculated without spin–orbit coupling, which would split Pt 5d."], "structure": {"cell": {"a": 8.18, "c": 4.263}, "sites": [["Ca", "1a", 0, 0, 0], ["Ca", "3f", 0.5, 0, 0], ["Pt", "2d", "1/3", "2/3", 0.5], ["Si", "6m", 0.1662, 0.3324, 0.5]], "relaxed_in": "r²SCAN", "starting_structure": "a guess, made by putting other elements into another crystal's structure, and relaxing or resizing it with learned potentials"}, "values": {"filled_shells": {"Pt 5d": {"electrons_per_atom": 9.2, "centre_eV": -3.59, "lower_mark_eV": -5.2, "upper_mark_eV": -1.8}, "Si 3p": {"electrons_per_atom": 3.3, "centre_eV": -3.12, "lower_mark_eV": -7.0, "upper_mark_eV": -0.7}}, "states_at_the_fermi_level_per_eV_per_atom": 0.25, "mean_states_per_eV_per_atom_in_ranges_from_the_fermi_level": {"−1.5 to 0 eV": 0.48, "−0.3 to 0 eV": 0.3, "0 to 0.3 eV": 0.24, "0 to 1.5 eV": 0.27}, "shares_at_the_fermi_level_percent": {"Si 3p": 53, "Ca 3d": 25, "Pt 5d": 9, "the rest": 12}, "states_at_the_fermi_level_per_eV_per_atom_of_its_element": {"Ca 3d": 0.19, "Pt 5d": 0.14, "Si 3p": 0.27}}, "ground_state": {"method": "r²SCAN", "program": "our DFT code", "energy_above_hull_meV_per_atom": 0, "magnetic_order": "none"}, "notes_on_the_results": {"notes": ["Within 1.5 eV of the Fermi level the density of states, per eV and atom and averaged over about 0.1 eV, is highest (0.76) at −1.10 eV. It stays above half of that from −2.73 to −0.68 eV, which reaches beyond those 1.5 eV. Within 1.5 eV of the Fermi level it is lowest (0.23) at +0.65 eV.", "The remaining notes are on the crystal's structure and ground state.", "An estimate puts this formula's other structure higher. It rests on a stored DFT result in VASP's r²SCAN, shifted by a fit to the scale of our DFT code's r²SCAN. Only the shift depends on a structure that a learned potential relaxed."]}, "run_times": {"this_property": ["Our DFT code, r²SCAN single point with density of states, 2 runs (12 atoms, 200 k-points, 1,600-point k-mesh for the density of states): 18 s each on 16 vCPUs (AMD EPYC).", "Of these, the runs added for the analysis of the shells (methods run: r²SCAN) used 4.8 vCPU-minutes.", "Of these, the runs added for the analysis of the Fermi level (methods run: r²SCAN) used 4.8 vCPU-minutes.", "A calculation may also rest on runs that weren't added for it."]}}